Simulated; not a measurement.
{"formula": "Tl2AgLuCl6", "space_group": "P-1", "property": "Bader charges", "method": {"name": "r²SCAN+rVV10, with Bader's analysis of the density", "program": "our DFT code", "known_error": "In our tests on over 100 crystals, our DFT code's and VASP's mean charges of an element differed by 0.01 e in the median, and by about 0.3 e at most, in perchlorates, where our DFT code's match a calculation with all the electrons."}, "notes": ["A Bader charge is not an oxidation state: in a salt it's usually smaller, and in an alloy it also counts how the atoms share the space.", "Our own script averages the atoms' charges, and gives any maximum of the density on a bond between two like atoms of a non-metal or metalloid to those atoms.", "The values leave out spin–orbit coupling.", "The remaining notes are on the crystal's structure and ground state.", "r²SCAN+rVV10 puts Cu's and Ag's filled d levels too high, so such a compound's gap is typically 1 to 2 eV too narrow, and can close.", "With spin–orbit coupling a gap in r²SCAN+rVV10 is usually too narrow, so it needn't be nearer the real one than the gap without."], "structure": {"cell": {"a": 7.251, "b": 7.28, "c": 7.17, "alpha": 117.89, "beta": 118.64, "gamma": 59.18}, "sites": [["Tl", "2i", 0.2386, 0.2637, 0.7577], ["Ag", "1h", 0.5, 0.5, 0.5], ["Lu", "1a", 0, 0, 0], ["Cl", "2i", 0.2046, 0.8392, 0.3287], ["Cl", "2i", 0.214, 0.2694, 0.2096], ["Cl", "2i", 0.312, 0.6989, 0.824]], "relaxed_in": "r²SCAN+rVV10", "starting_structure": "a guess, made by putting other elements into another crystal's structure, and relaxing or resizing it with learned potentials"}, "values": {"mean_charges_e": {"Tl": 0.79, "Ag": 0.65, "Lu": 2.12, "Cl": -0.73}, "mean_basin_volumes_Å3": {"Tl": 32.2, "Ag": 18.6, "Lu": 13.0, "Cl": 29.4}}, "ground_state": {"method": "r²SCAN+rVV10", "program": "our DFT code", "energy_above_hull_meV_per_atom": 11, "magnetic_order": "none"}, "notes_on_the_results": {"notes": ["The remaining notes are on the crystal's structure and ground state.", "The crystal's relaxation began in space group P-1 with 20 atoms in the primitive cell, and ended within 0.03 Å of a smaller cell in that group."]}, "run_times": {"this_property": ["Our DFT code, r²SCAN+rVV10 single point with Bader charges (10 atoms, 150 k-points): 16 s on 16 vCPUs (Intel Xeon)."]}}